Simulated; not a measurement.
{"property": "nucleation of a metal on a surface: a small cluster, flat against heaped", "metal": "Zn", "atoms": 2, "substrate": "bare monoclinic HfO₂(-111)", "series": ["Zn clusters on bare monoclinic HfO₂(-111), by the number of atoms", "Clusters of 2 atoms on bare monoclinic HfO₂(-111), by the metal", "Clusters of 2 Zn atoms, by the substrate"], "slab": "The slab was cut from the bulk crystal, with 3 trilayers, of which the lowest is held. Its back is bare and relaxed. Its cell has 108 atoms.", "method": "Plane-wave PAW DFT, with a dipole correction, a 2×2 k-mesh and 0.03 eV of Gaussian smearing, from which the energies are extrapolated to none. r²SCAN+rVV10 (cutoff 570 eV) chose the structures. PBEsol (510 eV) and rev-vdW-DF2 (510 eV) relaxed those again wherever they give a value, with no wider search. All are on r²SCAN+rVV10's lattice. HSE06+D3(BJ) (510 eV) gives single points on r²SCAN+rVV10's structures. In the DFT code each final energy had a search for lower electronic states with collinear spins, which doesn't try every magnetic order. There is no spin–orbit, zero-point or thermal term, and no vibrations were calculated. The free atom is in each method's lowest state, which needn't be the real atom's.", "search": "The learned potentials PET-MAD-S v1.6.0 and PET-OMat-S v1.0.0 (with D3) and a third one relaxed 350 random, grown and altered starts, and any that split or came within 4.3 Å of its periodic image was dropped. r²SCAN+rVV10 at 450 eV on a 1×1 k-mesh shifted off Γ began to relax 17 of their low structures, and went on with 9, of which 4 had the full settings. A potential also chose some of the relaxations' steps, but every structure here ends on DFT's own forces (at most 0.06 eV/Å, or 0.08 in the other relaxed methods).", "definitions": "A cluster is heaped if an atom sits on top of others, or stands over 1.2 Å above one and clearly further from the slab, so an upright one counts. Any other is called flat, and can be tilted, puckered or even three-dimensional. Either may be a saddle. One under which a bond of the slab has parted counts apart, as reacted. Reactions, alloying and defects weren't searched for. But for their difference, the energies are of the lower of flat and heaped, and a positive binding is a gain.", "known_errors": "This method missed our own marks against measurements. In r²SCAN+rVV10, dimers' binding on metals had a median error of 47% (0.09 eV; always guessing the measured median gives 34%), too strong in 6 of 14, with the right sign in 10 of 11 changes over 0.1 eV. Lone atoms' binding, nearly all on metals, had a median error of 26% (0.53 eV; always guessing the measured median gives 15%), too strong in 21 of 26, with the right sign in 48 of 62 changes over 0.1 eV. Whether the flat cluster of six is the lower gave the observed wetting in 50 of 59 pairs, and wrongly said 'wets' in 9 and 'does not wet' in 0, while guessing that metals alone are wetted gets 50. No nitride, silica or passivated face was among these. A search of twice the effort from another seed, on 25 random pairs of this sort, ended over 0.1 eV lower for 8 of 129 structures and as much higher for 1 (by at most 1.2 eV, or 11% of that one's binding against free atoms). It found 6 forms that the first hadn't, and missed 3. With a denser mesh (and a metal one layer thicker) or a wider sheet, the binding per atom of 12 clusters of four against free atoms moved by at most 0.09 eV (2%). Heaped less flat moved by at most 0.11 eV (10% of its mean size), but for one case whose new search missed the lowest heap, by 2.0 eV.", "doubts": ["Some of these results are doubtful; see the notes after them."], "energies_eV": {"heaped less flat, for the whole cluster (positive if flat is lower)": {"r²SCAN+rVV10": 0.26, "PBEsol": 0.23, "rev-vdW-DF2": 0.07, "HSE06+D3(BJ)": 0.12}, "binding per atom, against lone adatoms": {"r²SCAN+rVV10": 0.07, "PBEsol": 0.1, "rev-vdW-DF2": 0.02, "HSE06+D3(BJ)": 0.03}, "binding of the last atom, against a lone adatom": {"r²SCAN+rVV10": 0.13, "PBEsol": 0.19, "rev-vdW-DF2": 0.05, "HSE06+D3(BJ)": 0.07}, "energy per atom over the bulk metal": {"r²SCAN+rVV10": 1.08, "PBEsol": 1.11, "rev-vdW-DF2": 0.82}, "binding per atom, against free atoms": {"r²SCAN+rVV10": 0.6, "PBEsol": 0.47, "rev-vdW-DF2": 0.28, "HSE06+D3(BJ)": 0.49}}, "agreement_on_the_sign": {"heaped less flat, for the whole cluster (positive if flat is lower)": "all 4 methods agree", "binding per atom, against lone adatoms": "too close to tell, as a value is within 0.04 eV of zero"}, "structures_in_r²SCAN+rVV10": {"surface_cell_ang": [[11.87, 0.0], [-4.94, 11.03]], "flat": {"shape": "a line", "raised_atoms": 0, "distances_between_neighbours_ang": [2.48], "each_atom's_nearest_in_the_slab_ang": ["O 2.04", "Hf 2.85, O 2.91, O 3.06"], "heights_over_the_clean_slab's_highest_atom_but_H_ang": [1.16, 1.29], "largest_move_of_a_slab_atom_but_H_ang": 0.23, "bader_charge_e": 0.19, "atoms'_Hirshfeld_moments_muB": [0.0, 0.0], "moment_of_the_cell_muB": 0.0, "highest_filled_and_lowest_empty_level_on_the_mesh_from_the_vacuum_eV": [-4.68, -2.6], "binding_within_the_cluster_lifted_off_and_frozen_eV": -0.06, "binding_of_that_frozen_cluster_to_the_slab_eV": 1.26, "distance_to_its_periodic_image_ang": 9.7, "atoms_from_its_middle_ang": ["Zn -0.81 0.94 -0.07", "Zn 0.81 -0.94 0.07"], "nearest_slab_atoms_ang": ["O 0.15 2.34 -1.20", "O -2.50 1.51 -1.75", "O 0.06 -0.02 -2.59", "Hf 1.29 -1.85 -2.59", "Hf -1.91 -0.66 -2.38", "O -0.68 -2.37 -2.19", "Hf -1.31 3.36 -2.19"]}, "heaped": {"shape": "a line", "raised_atoms": 1, "distances_between_neighbours_ang": [2.64], "each_atom's_nearest_in_the_slab_ang": ["O 2.89", "O 2.11"], "heights_over_the_clean_slab's_highest_atom_but_H_ang": [2.36, 1.06], "largest_move_of_a_slab_atom_but_H_ang": 0.28, "bader_charge_e": 0.14, "atoms'_Hirshfeld_moments_muB": [0.0, 0.0], "moment_of_the_cell_muB": 0.0, "highest_filled_and_lowest_empty_level_on_the_mesh_from_the_vacuum_eV": [-4.91, -2.58], "binding_within_the_cluster_lifted_off_and_frozen_eV": 0.03, "binding_of_that_frozen_cluster_to_the_slab_eV": 0.91, "distance_to_its_periodic_image_ang": 10.0, "atoms_from_its_middle_ang": ["Zn 0.70 -0.91 0.65", "Zn -0.70 0.91 -0.65"], "nearest_slab_atoms_ang": ["O -1.84 -0.53 -1.68", "O 1.05 -1.53 -2.15", "O -2.19 1.88 -2.92", "Hf -0.19 2.45 -3.07", "O 0.22 0.46 -3.65", "O 1.80 2.05 -2.37"]}}, "states_in_HSE06+D3(BJ)": {"flat": {"moment_of_the_cell_muB": 0.0, "highest_filled_and_lowest_empty_level_on_the_mesh_from_the_vacuum_eV": [-4.73, -2.22]}, "heaped": {"moment_of_the_cell_muB": 0.0, "highest_filled_and_lowest_empty_level_on_the_mesh_from_the_vacuum_eV": [-4.94, -2.24]}, "clean slab": {"band_edges_from_the_vacuum_on_a_2x2_mesh_through_Gamma_eV": [-7.52, -1.91]}, "D3's_part_of_heaped_less_flat_which_can_jump_with_coordination_eV": 0.07}, "lone_adatom": {"binding_against_the_free_atom_eV": {"r²SCAN+rVV10": 0.54, "PBEsol": 0.37, "rev-vdW-DF2": 0.26, "HSE06+D3(BJ)": 0.45}, "in_r²SCAN+rVV10": {"each_atom's_nearest_in_the_slab_ang": ["O 2.11"], "heights_over_the_clean_slab's_highest_atom_but_H_ang": [1.07], "largest_move_of_a_slab_atom_but_H_ang": 0.25, "bader_charge_e": 0.1, "atoms'_Hirshfeld_moments_muB": [0.0], "moment_of_the_cell_muB": 0.0, "highest_filled_and_lowest_empty_level_on_the_mesh_from_the_vacuum_eV": [-5.26, -2.43]}}, "free_atom's_unpaired_electrons": {"r²SCAN+rVV10": 0.0, "PBEsol": 0.0, "rev-vdW-DF2": 0.0, "HSE06+D3(BJ)": 0.0}, "bulk_metal_cohesive_energy_eV": {"r²SCAN+rVV10": 1.69, "PBEsol": 1.58, "rev-vdW-DF2": 1.1}, "clean_slab_in_r²SCAN+rVV10": {"band_edges_from_the_vacuum_on_a_2x2_mesh_through_Gamma_eV": [-6.84, -2.35]}, "notes_on_the_results": {"doubts": ["The program questioned the state or energy of the heaped cluster in HSE06+D3(BJ) (dispersion_reference_change)."]}, "run_times": ["relaxations with a learned potential, and not DFT, 5 runs (109 to 110 atoms): 1 to 16 s each on one shared H100.", "search for a cluster's structures on the learned potential PET-MAD-S v1.6.0, 2 runs (109 to 110 atoms): 264 to 627 s each on 8 vCPUs (Intel Xeon).", "search for a cluster's structures on the learned potential PET-OMat-S v1.0.0, 2 runs (109 to 110 atoms): 144 to 299 s each on 8 vCPUs (Intel Xeon).", "r²SCAN+rVV10 points of a first look at a cluster, in the DFT code, 9 runs (109 to 110 atoms): 69 to 309 s each on 8 vCPUs (AMD EPYC, AMD EPYC 9755, Intel Xeon).", "r²SCAN+rVV10 points of a first look at a cluster (first steps chosen on PET-MAD-S v1.6.0, corrected to them), in the DFT code, 8 runs (109 to 110 atoms): 174 to 1,378 s each on 8 vCPUs (AMD EPYC, AMD EPYC 9755, Intel Xeon).", "r²SCAN+rVV10 points of a first look at a cluster (first steps chosen on PET-OMat-S v1.0.0, corrected to them), in the DFT code, 8 runs (109 to 110 atoms): 73 to 574 s each on 8 vCPUs (AMD EPYC, AMD EPYC 9755, Intel Xeon).", "r²SCAN+rVV10 points that relax a cluster, in the DFT code, 4 runs (110 atoms): 164 to 598 s each on 8 vCPUs (AMD EPYC 9755, Intel Xeon).", "r²SCAN+rVV10 points that relax a cluster (first steps chosen on PET-OMat-S v1.0.0, corrected to them), in the DFT code, 4 runs (109 to 110 atoms): 110 to 168 s each on 8 vCPUs (Intel Xeon).", "r²SCAN+rVV10 points that relax a cluster (first steps chosen on PET-MAD-S v1.6.0, corrected to them), in the DFT code, 5 runs (109 to 110 atoms): 69 to 658 s each on 8 vCPUs (AMD EPYC, Intel Xeon).", "r²SCAN+rVV10 points that relax a cluster, with the search for lower states (first steps chosen on PET-OMat-S v1.0.0, corrected to them), in the DFT code, 2 runs (109 to 110 atoms): 931 to 2,183 s each on 16 vCPUs (Intel Xeon).", "r²SCAN+rVV10 points that relax a cluster, with the search for lower states, in the DFT code (110 atoms): 1,768 s on 16 vCPUs (Intel Xeon).", "r²SCAN+rVV10 points that relax a cluster, with the search for lower states (first steps chosen on PET-MAD-S v1.6.0, corrected to them), in the DFT code, 2 runs (110 atoms): 2,548 to 2,646 s each on 16 vCPUs (Intel Xeon).", "PBEsol points that relax a cluster, with the search for lower states (first steps chosen on PET-OMat-S v1.0.0, corrected to them), in the DFT code, 2 runs (109 to 110 atoms): 262 to 301 s each on 16 vCPUs (Intel Xeon 6975P-C).", "rev-vdW-DF2 points that relax a cluster, with the search for lower states (first steps chosen on PET-OMat-S v1.0.0, corrected to them), in the DFT code, 2 runs (109 to 110 atoms): 534 to 903 s each on 16 vCPUs (Intel Xeon).", "HSE06+D3(BJ) single point of a cluster on its slab, with the search for lower states, in the DFT code, 3 runs (109 to 110 atoms): 96 to 109 s each on one H100.", "r²SCAN+rVV10 single points of a cluster lifted off its slab, with the search for lower states, in the DFT code, 2 runs (2 atoms): 49 to 79 s each on 8 vCPUs (AMD EPYC 9755, Intel Xeon).", "PBEsol points that relax a cluster, with the search for lower states (first steps chosen on PET-MAD-S v1.6.0, corrected to them), in the DFT code (110 atoms): 255 s on 16 vCPUs (Intel Xeon 6975P-C).", "rev-vdW-DF2 points that relax a cluster, with the search for lower states (first steps chosen on PET-MAD-S v1.6.0, corrected to them), in the DFT code (110 atoms): 365 s on 16 vCPUs (Intel Xeon 6975P-C).", "r²SCAN+rVV10 relaxation of a clean slab (108 atoms): 353 s on 16 vCPUs (AMD EPYC).", "test of whether clusters break a slab's bonds, on the learned potential PET-MAD-S v1.6.0 (112 atoms): 201 s on 4 vCPUs (Intel Xeon).", "test of whether clusters break a slab's bonds, on the learned potential PET-OMat-S v1.0.0 (112 atoms): 185 s on 4 vCPUs (AMD EPYC).", "drawing of a cluster's random starts, 14 runs (109 to 114 atoms): 2 to 4 s each on 4 vCPUs (AMD EPYC, Intel Xeon).", "PBEsol relaxation of a clean slab, 2 runs (108 atoms): 50 to 159 s each on 16 vCPUs (AMD EPYC).", "rev-vdW-DF2 relaxation of a clean slab, 2 runs (108 atoms): 60 to 187 s each on 16 vCPUs (AMD EPYC).", "HSE06+D3(BJ) single point, with no result as it ran out of memory: 2,808 s on 32 vCPUs (AMD EPYC 9755).", "r²SCAN+rVV10 single point of a clean slab, with the search for lower states, in the DFT code (108 atoms): 292 s on 16 vCPUs (AMD EPYC).", "r²SCAN+rVV10 states of a free atom in the DFT code (1 atoms): 24 s on 8 vCPUs (AMD EPYC).", "r²SCAN+rVV10 relaxation of a bulk metal in the DFT code (2 atoms): 16 s on 8 vCPUs (AMD EPYC).", "r²SCAN+rVV10 single point of a clean slab, for its band edges, in the DFT code (108 atoms): 10 s on one H200.", "PBEsol single point of a clean slab, with the search for lower states, in the DFT code (108 atoms): 125 s on 16 vCPUs (AMD EPYC).", "PBEsol states of a free atom in the DFT code (1 atoms): 13 s on 8 vCPUs (AMD EPYC).", "PBEsol relaxation of a bulk metal in the DFT code (2 atoms): 9 s on 8 vCPUs (AMD EPYC).", "rev-vdW-DF2 single point of a clean slab, with the search for lower states, in the DFT code (108 atoms): 132 s on 16 vCPUs (AMD EPYC).", "rev-vdW-DF2 states of a free atom in the DFT code (1 atoms): 20 s on 8 vCPUs (AMD EPYC).", "rev-vdW-DF2 relaxation of a bulk metal in the DFT code (2 atoms): 12 s on 8 vCPUs (AMD EPYC).", "HSE06+D3(BJ) single point of a clean slab, with the search for lower states, in the DFT code (108 atoms): 84 s on one H200.", "HSE06+D3(BJ) states of a free atom in the DFT code (1 atoms): 50 s on 8 vCPUs (AMD EPYC).", "HSE06+D3(BJ) single point of a clean slab, for its band edges, in the DFT code (108 atoms): 15 s on one H200."]}